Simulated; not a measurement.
{"film": "amorphous In–Hf–Zn oxide (In:Hf:Zn = 3:1:2)", "defect": "an oxygen vacancy", "series": "Oxygen vacancies in amorphous In–Hf–Zn oxide (In:Hf:Zn = 3:1:2), from site to site", "method": "Plane-wave PAW DFT in our DFT code, at the one k-point (¼, ¼, ¼) and at the film's own fixed lattice. r²SCAN found the structures, with the middle of a smooth cutoff at 330 eV in the searches and then at 540 eV. HSE06, DD-PBE0 and HISS are single points at those structures, at 510 eV. DD-PBE0 has 1/ε∞ = 0.251 of exact exchange, by the film's calculated ε∞, and HISS is a double range-separated hybrid. An even number of electrons was relaxed without spin, and then tested for a lower magnetic state in r²SCAN, but in the hybrids only at saddles with a narrow gap. \"HSE06, relaxed\" is no single point, but has each structure converged again in HSE06. At each charge DFT relaxed starting structures about the site, and for a full shell that stayed there a learned potential proposed more. The lowest form at the site was taken, which needn't be the lowest in the cell. Where hops were searched, it then settled, step by step, into any lower minimum that it reaches with its electrons kept, either over less than 0.2 eV or, if that minimum is no hop away, by a way no higher than its lowest hop. Values are for the settled form unless they say otherwise. A vacancy lies at that O site of the perfect film which is left over when all O are matched to those by the least movement, so it can move while trapped electrons stay on some of the same metals. An ionised one often settles at another site, and its main level then includes that move. Annealing, which wasn't done, would let an ionised one find lower sites and the glass close up further about it, and so raise its levels. Where no other start held two electrons, some moved metals or an O by 1 to 3 Å to make room for them, and how fast such a form arises is unknown. A hop moves an O or H by over 1.5 Å to another site, or changes what an H is bonded to. It keeps any trapped electrons at every minimum and saddle on its way, and in r²SCAN has a barrier back of at least 0.15 eV. Its barrier is r²SCAN's highest saddle over the start, with no zero-point energy or correction for images. Where it has several, those within 0.1 eV of that one were tested too, and some lower ones, as where its prefactor is large. Its rate adds the waiting time over any of them that lengthens the wait by a quarter or more in some method. An untested one may still be the slowest. A rate is along that one way, and counts no time in any minimum but the start. A hop's end may fall further. A single hop may be undone, so these aren't the activation energies of diffusion. Climbing-image nudged elastic bands (NEBs) ran towards the likeliest neighbouring minima. A saddle was sought at each hump, and any that converged was relaxed down both sides, until saddles, or NEBs with no hump, joined the two ends, or a few rounds had run. The lowest hops found are given, with each sort of end in turn. Rates are from harmonic transition-state theory with quantum modes and no thermal expansion, times Skodje and Truhlar's tunnelling factor for a parabolic barrier. A prefactor is one saddle's rate divided by exp(−barrier/kT), so it includes the zero-point energy, which the barrier leaves out. Every method's rate has r²SCAN's prefactor, in which any other mode within 15 cm⁻¹ of zero counts as 15. The modes are the whole cell's, at the lower cutoff. Structures and charges are r²SCAN's. A metal counts as bonded to O and to H within 2.65 and 2.45 Å for In, 2.75 and 2.45 Å for Hf and 2.5 and 2.25 Å for Zn. A bond to O is broken or made if it passes that by 0.15 Å on both sides. Coordinates are in Å from the O, the vacant site, the H or the middle of two H.", "film's_making": "The film is modelled by 6 cubic and periodic cells of 145 atoms, with no surface and no hydrogen of their own. They're fully oxidised (In at +3, Hf at +4, Zn at +2), so no cation dopes them, and they have no carriers. A learned potential cooled each from a melt, at 30 K/ps from 1,900 to 700 K, at no pressure. Its cations began mixed at random, and cells so small can't show whether they would separate. 1 more of this film's cells was dropped for beginning to crystallise. r²SCAN relaxed the cells to zero pressure, though a cube keeps a shear stress, mostly of 1 to 2 GPa, and aged them: it put a vacancy (neutral, and +2) or a proton at each O, or a hydride beside each metal atom, relaxed, undid that and relaxed again, and kept forms that were over 0.04 eV lower with no O–O or metal–metal bond. A wider search can still find lower ones. A sputtered or ALD film isn't made so, and its structure may differ.", "known_errors": "A random sample of defects was repeated, across some tens of amorphous oxides of In or Sn with various other cations. At the same structures, 55 r²SCAN barriers differed in VASP by 0.04 eV (root mean square; 5% of their mean). Against the RPA at the same structures, 227 barriers differed by 14% of their mean in r²SCAN, 8% in HSE06, 7% in DD-PBE0 and 18% in HISS (root mean squares). On average r²SCAN's were 7% lower, and HISS's 7% higher. The following tests are of the same methods in amorphous In–Ga–Zn oxides, and not in this film. At 34 sites r²SCAN's search was repeated with twice the effort and another seed. Of their 50 lowest barriers, 37 stayed within 0.05 eV. The rest moved by a median of 24%, and three several-fold, mostly as the defect began in another form. At the full cutoff and with opposite finite differences, 12 hops' r²SCAN prefactors moved by 0.08 of a decade (root mean square; 20%), but the harmonic approximation itself wasn't tested. Converged again in cells eight times as large, in r²SCAN at the lower cutoff, 61 barriers moved by 0.10 eV (root mean square; 12% of their mean), and most where the defect rearranges the film widely. Nine more had saddles whose filled level lay over r²SCAN's conduction edge or within 0.3 eV of it, and at least four of those ionised. Even with their electrons kept at the defect, the nine fell by 25% on average (17% in HSE06 at those structures), and two by over 75%. ", "lab_check": "Nothing that this method gives for defects in this film has been checked against measurements. Against six measured amorphous oxides with Sn or Mg, HSE06's gaps were on average 31% too narrow, and HISS's and DD-PBE0's 12 and 15% off (root mean squares). What follows is of the same method in oxides of In, Ga and Zn alone. We found no measured barrier or rate that is known to be this defect's, so these values are unchecked. Models of films' anneals and transistors' drift that were built on like calculations have missed their tests against measurements.", "cell": {"atoms": "In30 Hf10 Zn20 O85", "side_Å": 12.21, "film's_density_g/cm³": 7.16}, "site": "cell 5, site 122 (In2Hf2), an O that was chosen at random, apart from its cell's others", "charges": [{"charge": "+2", "start": {"vacant_O_site_in_the_perfect_film,_which_isn't_the_chosen_one": {"its_metals_(and_how_many_O_each_has)": "Zn at 1.92 Å (6 O), In at 2.02 Å (6 O), In at 2.03 Å (6 O)", "Bader_charge_e": -1.27, "electron's_potential_energy_over_the_mean_at_O_eV": 0.68}}, "search": "23 relaxations at neighbouring places, 37 NEBs and 45 saddles", "hops": [{"hop": "the vacancy moves", "saddles_on_the_way": 2, "film's_change": {"furthest_move": "O by 2.07 Å", "move_over_0.5_Å": "2 O, 1 Hf and 1 Zn", "bonds_broken": "2 In–O and 2 Zn–O", "bonds_made": "3 In–O and 2 Zn–O"}, "saddle": {"its_unstable_mode_moves_most": "O", "moving_O's_metals": "Zn at 1.94 Å (5 O), In at 2.03 Å (5 O), Hf at 2.10 Å (6 O)", "atoms_within_3.5_Å_of_the_moving_O_xyz": "O 0.00 0.00 0.00; Zn 1.34 0.97 1.01; In -1.72 -0.79 0.75; Hf 0.91 -1.13 -1.51; O 2.04 0.71 -1.35; O -2.09 -0.81 -1.58; O 1.43 -2.48 -0.15; O -1.22 -0.30 2.80; In -1.16 2.88 -0.27; O 0.93 2.94 0.60; O 2.98 -0.11 1.23; In 1.99 -2.01 1.77; O 1.03 1.30 2.99; O -2.39 1.96 -1.62", "imaginary_wavenumber_cm⁻¹": 51}, "end": {"metals_about_the_emptied_site": "InHfZn2"}, "end_over_the_start_eV": {"r²SCAN": -0.36, "HSE06": -0.41, "DD-PBE0": -0.41, "HISS": -0.5, "HSE06, relaxed": -0.4}, "barrier_eV": {"r²SCAN": 0.35, "HSE06": 0.3, "DD-PBE0": 0.3, "HISS": 0.26, "HSE06, relaxed": 0.29}, "barrier's_range_across_methods": {"eV": 0.09, "percent_of_their_mean": 29}, "zero-point_change_eV": 0.03, "rates": {"100 °C": {"prefactor_THz": 1.0, "log10_of_the_rate_per_second": {"r²SCAN": 7.3, "HSE06": 8.0, "DD-PBE0": 8.0, "HISS": 8.5, "HSE06, relaxed": 8.1}, "range_in_decades": 1.2}, "250 °C": {"prefactor_THz": 1.2, "log10_of_the_rate_per_second": {"r²SCAN": 8.7, "HSE06": 9.2, "DD-PBE0": 9.2, "HISS": 9.6, "HSE06, relaxed": 9.3}, "range_in_decades": 0.8}, "400 °C": {"prefactor_THz": 1.3, "log10_of_the_rate_per_second": {"r²SCAN": 9.5, "HSE06": 9.9, "DD-PBE0": 9.9, "HISS": 10.2, "HSE06, relaxed": 9.9}, "range_in_decades": 0.7}}}, {"hop": "the vacancy moves", "saddles_on_the_way": 2, "film's_change": {"furthest_move": "O by 2.52 Å", "move_over_0.5_Å": "4 O", "bonds_broken": "5 In–O, 2 Hf–O and 2 Zn–O", "bonds_made": "5 In–O, 1 Hf–O and 3 Zn–O"}, "saddle": {"its_unstable_mode_moves_most": "O", "moving_O's_metals": "Hf at 2.03 Å (6 O), In at 2.14 Å (6 O), In at 2.24 Å (5 O)", "atoms_within_3.5_Å_of_the_moving_O_xyz": "O 0.00 0.00 0.00; Hf 0.33 -1.81 0.87; In -1.45 1.58 0.04; In 1.90 0.45 -1.09; O 1.81 -1.72 -0.65; O 0.61 0.40 -2.76; O 0.16 2.79 -0.66; O -1.34 1.31 2.24; O -1.97 -1.73 1.48; O 0.29 -1.15 2.79; Hf -1.19 -0.47 -2.76; In 0.62 0.85 2.93; O -1.93 1.38 -2.26; O -3.26 0.55 -0.02; O -0.78 -2.42 -2.24", "imaginary_wavenumber_cm⁻¹": 52}, "end": {"metals_about_the_emptied_site": "In3Hf"}, "end_over_the_start_eV": {"r²SCAN": 0.19, "HSE06": 0.16, "DD-PBE0": 0.16, "HISS": 0.13, "HSE06, relaxed": 0.16}, "barrier_eV": {"r²SCAN": 0.96, "HSE06": 0.9, "DD-PBE0": 0.91, "HISS": 0.94, "HSE06, relaxed": 0.9}, "barrier's_range_across_methods": {"eV": 0.06, "percent_of_their_mean": 6}, "zero-point_change_eV": 0.02, "other_saddles_that_slow_it": [{"over_r²SCAN's_highest_eV": {"r²SCAN": -0.01, "HSE06": 0.04, "DD-PBE0": 0.04, "HISS": 0.09}, "imaginary_wavenumber_cm⁻¹": 64, "zero-point_change_eV": 0.0, "prefactor_THz": {"100 °C": 2.6, "250 °C": 2.8, "400 °C": 2.8}}], "rates": {"100 °C": {"prefactor_THz": 0.82, "log10_of_the_rate_per_second": {"r²SCAN": -1.1, "HSE06": -0.6, "DD-PBE0": -0.7, "HISS": -1.6, "HSE06, relaxed": -0.6}, "range_in_decades": 1.0}, "250 °C": {"prefactor_THz": 0.97, "log10_of_the_rate_per_second": {"r²SCAN": 2.7, "HSE06": 3.0, "DD-PBE0": 3.0, "HISS": 2.4, "HSE06, relaxed": 3.0}, "range_in_decades": 0.7}, "400 °C": {"prefactor_THz": 1.0, "log10_of_the_rate_per_second": {"r²SCAN": 4.7, "HSE06": 5.0, "DD-PBE0": 5.0, "HISS": 4.5, "HSE06, relaxed": 5.0}, "range_in_decades": 0.5}}, "notes": ["Its rates count the other saddle given too, while the barrier and the prefactor beside them are those of r²SCAN's highest alone. A height over it is from single points at both saddles, as the search left them, with spin tested only at a narrow gap. Relaxed HSE06 takes HSE06's."]}, {"hop": "the vacancy moves", "saddles_on_the_way": 1, "film's_change": {"furthest_move": "O by 2.33 Å", "move_over_0.5_Å": "2 O", "bonds_broken": "2 In–O and 2 Zn–O", "bonds_made": "1 In–O and 2 Zn–O"}, "saddle": {"its_unstable_mode_moves_most": "O", "moving_O's_metals": "In at 2.03 Å (5 O), Zn at 2.15 Å (5 O), In at 2.21 Å (6 O), Zn at 2.25 Å (6 O)", "atoms_within_3.5_Å_of_the_moving_O_xyz": "O 0.00 0.00 0.00; In -0.68 -1.55 -1.11; Zn 0.84 1.82 0.77; In -1.80 0.52 1.16; Zn 2.11 0.05 -0.77; O -1.01 2.34 0.14; O 2.09 0.41 1.47; O 1.45 -1.90 -1.35; O -2.66 -0.43 -0.78; In -0.28 2.20 -1.86; O 1.85 2.11 -1.04; Zn 1.38 -0.84 2.75; O -0.55 1.27 3.05; O -2.44 -1.33 1.91; O -1.09 -3.27 -0.07", "imaginary_wavenumber_cm⁻¹": 96}, "end": {"metals_about_the_emptied_site": "In3Zn"}, "end_over_the_start_eV": {"r²SCAN": 0.7, "HSE06": 0.68, "DD-PBE0": 0.67, "HISS": 0.64, "HSE06, relaxed": 0.67}, "barrier_eV": {"r²SCAN": 0.97, "HSE06": 0.99, "DD-PBE0": 0.99, "HISS": 1.06, "HSE06, relaxed": 0.99}, "barrier's_range_across_methods": {"eV": 0.08, "percent_of_their_mean": 8}, "zero-point_change_eV": -0.03, "rates": {"100 °C": {"prefactor_THz": 21.0, "log10_of_the_rate_per_second": {"r²SCAN": 0.2, "HSE06": -0.1, "DD-PBE0": -0.1, "HISS": -0.9, "HSE06, relaxed": -0.1}, "range_in_decades": 1.1}, "250 °C": {"prefactor_THz": 20.0, "log10_of_the_rate_per_second": {"r²SCAN": 3.9, "HSE06": 3.8, "DD-PBE0": 3.7, "HISS": 3.1, "HSE06, relaxed": 3.7}, "range_in_decades": 0.8}, "400 °C": {"prefactor_THz": 19.0, "log10_of_the_rate_per_second": {"r²SCAN": 6.0, "HSE06": 5.9, "DD-PBE0": 5.9, "HISS": 5.4, "HSE06, relaxed": 5.9}, "range_in_decades": 0.6}}}]}, {"charge": "0", "start": {"vacant_O_site_in_the_perfect_film": {"its_metals_(and_how_many_O_each_has)": "Hf at 2.11 Å (6 O), Hf at 2.12 Å (6 O), In at 2.17 Å (6 O), In at 2.47 Å (7 O)", "Bader_charge_e": -1.37, "electron's_potential_energy_over_the_mean_at_O_eV": 0.22}, "trapped_electrons": {"of_the_highest_filled_level": "In with 4 O has 23% (and gains 0.69 e), In with 5 O has 12% (and gains 0.28 e)", "closest_of_those_metals": "In–In at 3.24 Å, against 4.20 in the perfect film"}}, "search": "14 relaxations at neighbouring places, 13 NEBs and 11 saddles", "ionising": "It can give electrons to the conduction band. In r²SCAN the lowest such way found has its top 0.00 eV over the start. That is only an upper bound, and has no rate, since the band lies well over its true edge at this k-point.", "hops": "None with a converged saddle and its electrons trapped all the way was found within about 3.5 eV, which doesn't show that there is none.", "notes": ["The search went on past any minimum in which its electrons stayed on the same two metals, or in the same lone pair of a Sn, Sb or Ge, and counted that as its own site."]}], "note_on_the_runs": "A run of rough relaxations has up to four, with the time of all and the steps of the longest.", "run_times": ["rough r²SCAN relaxations of a search, in our DFT code, 11 runs (144 atoms): 127 to 1,665 s each on 4 vCPUs (AMD EPYC, Intel Xeon).", "rough r²SCAN bands, with their saddles and descents, in our DFT code, 50 runs (144 atoms): 132 to 3,658 s each on 4 vCPUs (AMD EPYC, Intel Xeon).", "r²SCAN saddle search and single point, in our DFT code, 3 runs (144 atoms): 700 to 750 s each on 8 vCPUs (Intel Xeon).", "single points in HSE06, DD-PBE0, HISS, with the search for lower states, in our DFT code, 6 runs (144 atoms): 43 to 87 s each on one H100.", "HSE06 saddle search and single point, in our DFT code, 3 runs (144 atoms): 27 to 29 s each on one H100.", "r²SCAN relaxation and single point, in our DFT code, 4 runs (144 atoms): 368 to 662 s each on 8 vCPUs (AMD EPYC, Intel Xeon).", "HSE06 relaxation and single point, in our DFT code, 3 runs (144 atoms): 26 to 35 s each on one H100.", "the whole cell's rough r²SCAN force constants, by finite differences, in our DFT code, 5 runs (144 atoms): 143 to 168 s each on one H100.", "single points in r²SCAN, HSE06, DD-PBE0, HISS, with the search for lower states, in our DFT code, 2 runs (144 atoms): 44 s each on one H100."]}